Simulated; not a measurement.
{"series": "Pairs of an interstitial O with a defect on a site of In in bixbyite In2O3, at the charge +2", "what_changes": "the partner", "about": "These values are gathered from the members' own records, and the series may have further members that aren't given here. A pair of members is compared in the methods that have both. The methods disagree on it if two put it in opposite orders, each by more than any stated margin, and it's otherwise too close to tell if one is within that margin. Signs are counted likewise. A percentage is null where the mean size is within the margin. Agreement between methods doesn't show that they're right.", "quantities": [{"quantity": "the relaxation volume with the Fermi level tied to the conduction band's edge, in Å³", "methods_and_checks": ["Plane-wave PAW DFT, from supercells' stresses, with each method on its own lattice. Against measurements, and as a share of their mean size, HSE06 missed the volumes of 12 dopants in Si, Ge, GaAs and diamond by 20% on average, the pressure shifts of 16 levels in Si, Ge, GaAs and InP by 19%, and the traceless dipoles of 6 defects in Si and diamond by 26%, with every clear sign right. Most of those levels' shifts are largely the band's own. No other host was checked, and so no oxide or nitride."], "members": [{"member": "Ga on a site of In", "HSE06": 18.6, "DD-r²SCAN": 17.3, "r²SCAN": 17.3}, {"member": "Hf on a site of In", "note": "In the search this pair lay above its separated parts at every Fermi level, so it isn't bound, and would last only while they can't move.", "HSE06": 21.8, "DD-r²SCAN": 20.9, "r²SCAN": 19.7}, {"member": "Si on a site of In", "HSE06": 9.5, "DD-r²SCAN": 8.4, "r²SCAN": 7.8}, {"member": "Sn on a site of In", "note": "In the search this pair lay above its separated parts at every Fermi level, so it isn't bound, and would last only while they can't move.", "HSE06": 21.5, "DD-r²SCAN": 20.4, "r²SCAN": 19.7}, {"member": "Ti on a site of In", "HSE06": 15.2, "DD-r²SCAN": 14.5, "r²SCAN": 13.8}, {"member": "Zr on a site of In", "note": "In the search this pair lay above its separated parts at every Fermi level, so it isn't bound, and would last only while they can't move.", "HSE06": 22.2, "DD-r²SCAN": 21.5, "r²SCAN": 20.5}], "agreement": {"margin": 0.7, "all methods": {"on_each_member's_sign": {"agree": 6, "disagree": 0}, "on_each_pair's_order": {"agree": 12, "disagree": 0, "too_close_to_tell": 3}}, "DD-r²SCAN against HSE06": {"on_each_member's_sign": {"agree": 6, "disagree": 0}, "on_each_pair's_order": {"agree": 12, "disagree": 0, "too_close_to_tell": 3}, "mean_difference": -0.967, "mean_absolute_difference_as_percent_of_the_mean_size": 5.3, "mean_absolute_difference_in_changes_between_members_as_percent_of_their_mean_size": 5.1}, "r²SCAN against HSE06": {"on_each_member's_sign": {"agree": 6, "disagree": 0}, "on_each_pair's_order": {"agree": 12, "disagree": 0, "too_close_to_tell": 3}, "mean_difference": -1.67, "mean_absolute_difference_as_percent_of_the_mean_size": 9.2, "mean_absolute_difference_in_changes_between_members_as_percent_of_their_mean_size": 6.0}}}]}